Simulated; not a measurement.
{"material": "P3₁21 AlAsO₄(01-12) on Pmc2₁ ScAlN₂(110) [wurtzite (10-10)]", "family": "junctions of semiconductors and insulators", "design": {"substrate": "ScAlN2", "film": "AlAsO4", "fit": 1}, "method": "One abrupt interface between two stoichiometric slabs in vacuum, at 0 K, with the film strained to the substrate. Indices are on the axes of each space group's standard setting. Each crystal was relaxed beforehand in r²SCAN+rVV10 in VASP. The learned potential PET-MAD ranked its faces and endings, and with D3 chose the arrangement, and but for magnetic metals and some other magnets set the film's thinning and inner displacements and each slab's far face, which DFT holds as they are. r²SCAN+rVV10 in our DFT code (PAW, 480 eV, dipole correction) relaxed up to 6 Å on each side of the interface, and the same atoms of each slab alone, for up to three pairs of endings. The values are those of the pair with the highest work of separation less the cost of its two cuts, which is the potential's less what the bare slabs gain in DFT. Band edges are those of the unstrained bulk crystals in HSE06, plus any spin–orbit shift from r²SCAN in VASP, lined up by the atoms' potentials in each slab's middle, and followed to the interface along any field there.", "check_against_measurements": {"summary": "The valence offsets were compared with published measurements on 103 pairs, whatever face was measured, and the conduction offsets on 40, many of them derived from measured gaps. They were 0.91 and 0.93 eV off (root mean square). Half of the valence offsets were within 0.38 eV, but 19 missed by over 1 eV, and the worst by 3.9 eV. Sorted afterwards, those with a face that is said to be made neutral by a partly filled plane, or with a warning of a field, did no better than predicting no change, and those with a gap of over 6 eV were about 1.2 eV off. The work and the dipole are unchecked. About a fifth of the library was added after this comparison: most of its magnets, ordered alloys and semimetals, every crystal of over 24 atoms, and those with Pr, Nd or a noble gas.", "properties": {"valence offset": {"bar": "missed, with a mean error in a change of 0.92 eV, against a bar of 0.35 and 1.76 for predicting no change", "least_change_taken_as_resolved": "0.95 eV"}, "conduction offset": {"bar": "missed, with a mean error in a change of 0.70 eV, against a bar of 0.35 and 1.42 for predicting no change", "least_change_taken_as_resolved": "0.95 eV"}}}, "warnings": ["ScAlN₂ is a small ordered cell, which stands for a crystal whose mixed atoms are usually disordered. Its gap and band edges may differ from a random one's by a few tenths of an eV.", "Nothing tests how far the two crystals would react in time, or whether this interface could be grown. Other faces, endings or oxygen contents can give very different values."], "caution": "Some of these results are doubtful; see the notes after them.", "substrate": {"formula": "ScAlN2", "space_group": "Pmc2_1", "lattice_lengths_A": [3.322, 5.916, 4.934], "face": "(110)", "cells_in_the_ending": 1, "outer_planes_before_relaxing": "ScAlN₂, ScAlN₂ at 1.0 Å, ScAlN₂ at 3.0 Å", "on_the_relaxed_bare_face": "each element's outermost atom lies at a depth of 0.0 Å for Sc, 0.1 Å for N and 0.5 Å for Al", "hse06_gap_eV": 4.21, "r2scan_rvv10_gap_without_spin_orbit_coupling_eV": 3.37, "spin_orbit_coupling_included": false, "bare_ionisation_energy_eV": 5.17, "bare_electron_affinity_eV": 0.96}, "film": {"formula": "AlAsO4", "space_group": "P3_121", "lattice_lengths_A": [4.959, 4.959, 11.207], "face": "(01-12)", "cells_in_the_ending": 1, "outer_planes_before_relaxing": "O₂, AlAsO₂ at 0.9 Å, AlAsO₄ at 1.4 Å, AlAsO₂ at 1.8 Å", "on_the_relaxed_bare_face": "each element's outermost atom lies at a depth of 0.0 Å for O, 0.9 Å for Al and 1.0 Å for As", "note": "The lattice lengths are the unstrained crystal's, and the bare levels the strained film's.", "hse06_gap_eV": 6.23, "r2scan_rvv10_gap_without_spin_orbit_coupling_eV": 4.91, "spin_orbit_coupling_included": true, "bare_ionisation_energy_eV": 9.36, "bare_electron_affinity_eV": 3.13}, "fit": "1 cell of AlAsO₄(01-12) on 2 of ScAlN₂(110), with [2-1-10] along [001], in 66.9 Å² and 220 atoms; the film is strained by −0.5% and −3.9% in the plane and +1.6% along its normal", "values": {"valence_offset_eV": -3.5, "conduction_offset_eV": -1.48, "work_of_separation_J_per_m2": 2.23, "shortest_distance_across_A": 1.75, "interface_dipole_eV": 0.69, "alignment": "staggered (type II), with the lower conduction edge in AlAsO₄ and the higher valence edge in ScAlN₂"}, "standard_errors": {}, "definitions": {"valence_offset_eV": "The film's valence edge less the substrate's.", "conduction_offset_eV": "The film's conduction edge less the substrate's.", "work_of_separation_J_per_m2": "The energy to part the interface into two relaxed slabs, with the film still strained.", "shortest_distance_across_A": "The shortest distance between an atom of the substrate and one of the film.", "interface_dipole_eV": "How far joining raises the film's levels against the substrate's, from where a common vacuum level puts them."}, "search": ["the learned potential PET-MAD, with D3's dispersion, relaxed 32 placings, and has a work of separation of 2.34 J/m² for this one", "ScAlN₂ ends, before relaxing and in one cell of its face, in ScAlN₂, ScAlN₂ at 1.0 Å, ScAlN₂ at 3.0 Å", "AlAsO₄ ends, before relaxing and in one cell of its face, in O₂, AlAsO₂ at 0.9 Å, AlAsO₄ at 1.4 Å, AlAsO₂ at 1.8 Å", "ScAlN₂'s indices are on its ordered cell's axes, and its (110) is the (10-10) face of its parent wurtzite", "AlAsO₄ is chiral, and the search may have laid it in either hand"], "other_endings": [], "bonding": "shortest distance across 1.75 Å (As–N, the film's atom first); contacts within 1.17 times their covalent radii and 0.7 Å of both atoms' shortest: As–N 1.5 per nm² at 1.75 Å, O–Al 1.5 per nm² at 1.80 Å, Al–N 1.5 per nm² at 1.84 Å, O–Sc 6.0 per nm² at 2.12–2.52 Å", "structure": {"cell_A": [[4.934, 0.0, 0.0], [0.0, 13.569, 0.0], [0.0, 0.0, 53.76]], "symbols": "N Sc Al N N Al Sc N N Sc Al N N Al Sc N N Sc Al N N Al Sc N N Sc Al N N Al Sc N N Sc Al N N Al Sc N N Sc Al N N Al Sc N N Sc Al N N Al Sc N N Sc Al N N Al Sc N N Sc Al N N Al Sc N N Sc Al N N Al Sc N N Sc Al N N Al Sc N N Sc Al N N Al Sc N N Sc Al N N Al Sc N N Sc Al N N Al Sc N O O O O Al As O O Al As O O As Al O O O O O O O O Al As O O Al As O O As Al O O O O O O O O Al As O O Al As O O As Al O O O O O O O O Al As O O Al As O O As Al O O O O O O O O Al As O O Al As O O As Al O O O O O O O O Al As O O Al As O O As Al O O O O", "substrate_atoms": 112, "positions_from_the_learned_potential_A": [[4.5, 4.73, 7.2], [2.52, 4.68, 7.04], [2.67, 1.22, 7.53], [4.4, 1.12, 7.16], [1.93, 6.41, 7.98], [0.04, 6.36, 8.01], [4.92, 2.88, 8.03], [2.16, 2.9, 8.14], [4.61, 6.38, 9.97], [2.46, 6.29, 10.0], [2.57, 2.87, 10.06], [4.44, 2.75, 10.06], [1.97, 1.3, 10.87], [0.08, 1.21, 10.94], [4.92, 4.52, 10.98], [2.16, 4.48, 11.02], [4.63, 1.23, 12.84], [2.46, 1.18, 12.86], [2.56, 4.5, 12.91], [4.44, 4.39, 12.97], [1.97, 2.95, 13.78], [0.09, 2.85, 13.84], [4.93, 6.16, 13.88], [2.16, 6.12, 13.9], [4.63, 2.85, 15.74], [2.46, 2.81, 15.76], [2.56, 6.12, 15.81], [4.44, 6.02, 15.86], [1.97, 4.58, 16.67], [0.09, 4.47, 16.73], [4.93, 1.0, 16.78], [2.16, 0.96, 16.8], [4.63, 4.48, 18.63], [2.46, 4.44, 18.66], [2.56, 0.96, 18.7], [4.44, 0.86, 18.76], [1.97, 6.2, 19.57], [0.09, 6.1, 19.63], [4.93, 2.63, 19.67], [2.16, 2.59, 19.7], [4.64, 6.08, 21.48], [2.47, 6.06, 21.58], [2.56, 2.6, 21.59], [4.44, 2.52, 21.65], [1.95, 1.09, 22.48], [0.07, 0.98, 22.54], [0.0, 4.28, 22.59], [2.16, 4.18, 22.6], [4.6, 1.09, 24.44], [2.43, 1.0, 24.48], [2.55, 4.32, 24.48], [4.44, 4.21, 24.62], [2.04, 2.85, 25.62], [0.2, 2.66, 25.35], [4.9, 6.1, 25.43], [2.01, 5.95, 25.15], [4.5, 11.51, 7.2], [2.52, 11.46, 7.04], [2.67, 8.01, 7.53], [4.4, 7.91, 7.16], [1.93, 13.19, 7.98], [0.04, 13.14, 8.01], [4.92, 9.66, 8.03], [2.16, 9.68, 8.14], [4.61, 13.16, 9.97], [2.46, 13.08, 10.0], [2.57, 9.66, 10.06], [4.44, 9.54, 10.06], [1.97, 8.08, 10.87], [0.08, 7.99, 10.94], [4.92, 11.3, 10.98], [2.16, 11.26, 11.02], [4.63, 8.01, 12.84], [2.46, 7.97, 12.86], [2.56, 11.28, 12.91], [4.44, 11.18, 12.97], [1.97, 9.74, 13.78], [0.09, 9.63, 13.84], [4.93, 12.94, 13.88], [2.16, 12.9, 13.9], [4.63, 9.64, 15.74], [2.46, 9.59, 15.76], [2.56, 12.91, 15.81], [4.44, 12.8, 15.86], [1.97, 11.36, 16.67], [0.09, 11.26, 16.73], [4.93, 7.78, 16.78], [2.16, 7.74, 16.8], [4.63, 11.26, 18.63], [2.46, 11.22, 18.66], [2.56, 7.75, 18.7], [4.44, 7.64, 18.76], [1.97, 12.99, 19.57], [0.09, 12.88, 19.63], [4.93, 9.41, 19.67], [2.16, 9.37, 19.7], [4.6, 12.9, 21.56], [2.4, 12.85, 21.61], [2.55, 9.35, 21.58], [4.43, 9.32, 21.62], [2.0, 7.83, 22.46], [0.12, 7.73, 22.38], [4.86, 11.06, 22.61], [2.07, 10.92, 22.56], [4.62, 7.71, 24.14], [2.42, 7.76, 24.55], [2.39, 11.07, 24.43], [4.21, 10.89, 24.62], [1.57, 9.63, 25.67], [4.71, 9.23, 25.2], [0.01, 12.78, 25.56], [1.87, 12.71, 24.93], [4.74, 7.29, 46.32], [3.27, 1.24, 46.72], [2.03, 9.55, 45.85], [0.35, 2.95, 45.81], [0.26, 12.43, 44.46], [3.72, 6.17, 45.41], [2.65, 4.87, 45.78], [4.31, 11.14, 45.26], [1.16, 8.03, 45.34], [4.1, 1.78, 45.45], [0.07, 5.55, 44.53], [1.89, 12.15, 44.93], [2.73, 10.71, 44.86], [1.18, 4.16, 44.89], [4.86, 0.52, 44.5], [2.6, 7.21, 44.71], [3.13, 2.32, 44.11], [0.43, 8.61, 43.85], [2.82, 10.34, 43.21], [0.8, 3.53, 43.25], [0.1, 12.11, 42.52], [2.53, 5.35, 42.38], [3.27, 1.59, 42.51], [0.79, 8.22, 42.26], [0.01, 6.81, 41.85], [2.34, 0.05, 42.12], [3.95, 10.71, 41.93], [1.59, 4.04, 41.88], [2.39, 8.1, 41.8], [4.8, 1.17, 41.74], [0.81, 13.39, 41.48], [3.26, 6.61, 41.47], [2.6, 2.8, 41.44], [0.14, 9.49, 41.4], [0.59, 4.36, 40.57], [3.08, 11.14, 40.49], [0.62, 13.03, 39.85], [3.06, 6.23, 39.76], [2.6, 1.11, 38.94], [0.13, 7.8, 38.9], [0.8, 3.98, 38.87], [3.28, 10.78, 38.85], [2.44, 9.37, 38.51], [4.88, 2.5, 38.48], [1.59, 13.34, 38.43], [4.04, 6.55, 38.44], [4.88, 10.61, 38.38], [2.44, 3.74, 38.36], [3.28, 2.33, 38.02], [0.79, 9.12, 38.0], [0.13, 5.32, 37.97], [2.61, 12.0, 37.94], [3.06, 6.87, 37.11], [0.62, 0.09, 37.02], [3.08, 1.97, 36.38], [0.59, 8.74, 36.3], [0.13, 3.62, 35.47], [2.59, 10.31, 35.44], [3.27, 6.49, 35.41], [0.81, 13.29, 35.39], [4.91, 11.88, 35.05], [2.41, 5.01, 35.02], [4.06, 2.28, 34.97], [1.57, 9.06, 34.97], [2.41, 13.12, 34.92], [4.91, 6.25, 34.9], [0.81, 4.84, 34.55], [3.26, 11.63, 34.54], [2.6, 7.83, 34.51], [0.14, 0.95, 34.47], [0.59, 9.38, 33.64], [3.08, 2.6, 33.56], [0.62, 4.48, 32.92], [3.06, 11.25, 32.84], [2.49, 6.02, 31.56], [0.27, 12.72, 32.14], [0.77, 8.89, 31.99], [3.27, 2.18, 31.95], [2.51, 0.72, 31.68], [4.83, 7.42, 31.55], [1.43, 4.65, 31.39], [4.15, 11.53, 31.61], [4.86, 1.97, 31.43], [2.44, 8.74, 31.53], [3.25, 7.38, 31.0], [0.86, 0.48, 31.2], [0.07, 10.19, 31.06], [2.54, 3.36, 31.01], [3.4, 12.03, 30.2], [0.19, 4.77, 30.05], [3.21, 7.4, 29.32], [0.87, 13.46, 29.53], [0.75, 8.8, 28.38], [2.47, 1.88, 28.5], [3.83, 11.67, 28.55], [0.41, 4.68, 28.4], [4.52, 3.45, 27.48], [2.93, 10.21, 28.15], [4.29, 7.8, 28.04], [1.72, 0.41, 28.17], [2.05, 4.55, 28.1], [0.42, 11.4, 27.61], [1.45, 9.99, 27.4], [2.72, 3.14, 27.3], [2.99, 12.95, 27.67], [4.84, 6.1, 27.62], [0.59, 0.67, 26.98], [3.86, 8.23, 26.43]], "relaxed_positions_A": [[4.5, 4.73, 7.2], [2.52, 4.68, 7.04], [2.67, 1.22, 7.53], [4.4, 1.12, 7.16], [1.93, 6.41, 7.98], [0.04, 6.36, 8.01], [4.92, 2.88, 8.03], [2.16, 2.9, 8.14], [4.61, 6.38, 9.97], [2.46, 6.29, 10.0], [2.57, 2.87, 10.06], [4.44, 2.75, 10.06], [1.97, 1.3, 10.87], [0.08, 1.21, 10.94], [4.92, 4.52, 10.98], [2.16, 4.48, 11.02], [4.63, 1.23, 12.84], [2.46, 1.18, 12.86], [2.56, 4.5, 12.91], [4.44, 4.39, 12.97], [1.97, 2.95, 13.78], [0.09, 2.85, 13.84], [4.93, 6.16, 13.88], [2.16, 6.12, 13.9], [4.63, 2.85, 15.74], [2.46, 2.81, 15.76], [2.56, 6.12, 15.81], [4.44, 6.02, 15.86], [1.97, 4.58, 16.67], [0.09, 4.47, 16.73], [4.93, 1.0, 16.78], [2.16, 0.96, 16.8], [4.63, 4.48, 18.63], [2.46, 4.44, 18.66], [2.56, 0.96, 18.7], [4.44, 0.86, 18.76], [1.97, 6.2, 19.57], [0.09, 6.1, 19.63], [4.93, 2.63, 19.67], [2.16, 2.59, 19.7], [4.63, 6.06, 21.49], [2.46, 6.05, 21.58], [2.56, 2.6, 21.59], [4.45, 2.52, 21.66], [1.97, 1.07, 22.47], [0.08, 0.96, 22.52], [0.0, 4.28, 22.6], [2.15, 4.17, 22.61], [4.61, 1.06, 24.43], [2.45, 0.99, 24.47], [2.55, 4.32, 24.49], [4.44, 4.2, 24.64], [2.04, 2.83, 25.63], [0.21, 2.63, 25.3], [4.91, 6.09, 25.45], [2.02, 5.94, 25.17], [4.5, 11.51, 7.2], [2.52, 11.46, 7.04], [2.67, 8.01, 7.53], [4.4, 7.91, 7.16], [1.93, 13.19, 7.98], [0.04, 13.14, 8.01], [4.92, 9.66, 8.03], [2.16, 9.68, 8.14], [4.61, 13.16, 9.97], [2.46, 13.08, 10.0], [2.57, 9.66, 10.06], [4.44, 9.54, 10.06], [1.97, 8.08, 10.87], [0.08, 7.99, 10.94], [4.92, 11.3, 10.98], [2.16, 11.26, 11.02], [4.63, 8.01, 12.84], [2.46, 7.97, 12.86], [2.56, 11.28, 12.91], [4.44, 11.18, 12.97], [1.97, 9.74, 13.78], [0.09, 9.63, 13.84], [4.93, 12.94, 13.88], [2.16, 12.9, 13.9], [4.63, 9.64, 15.74], [2.46, 9.59, 15.76], [2.56, 12.91, 15.81], [4.44, 12.8, 15.86], [1.97, 11.36, 16.67], [0.09, 11.26, 16.73], [4.93, 7.78, 16.78], [2.16, 7.74, 16.8], [4.63, 11.26, 18.63], [2.46, 11.22, 18.66], [2.56, 7.75, 18.7], [4.44, 7.64, 18.76], [1.97, 12.99, 19.57], [0.09, 12.88, 19.63], [4.93, 9.41, 19.67], [2.16, 9.37, 19.7], [4.6, 12.89, 21.56], [2.4, 12.84, 21.6], [2.55, 9.35, 21.58], [4.44, 9.31, 21.63], [2.0, 7.82, 22.46], [0.13, 7.71, 22.38], [4.86, 11.04, 22.61], [2.07, 10.9, 22.57], [4.62, 7.7, 24.15], [2.42, 7.76, 24.54], [2.41, 11.07, 24.44], [4.23, 10.88, 24.63], [1.57, 9.63, 25.7], [4.73, 9.22, 25.2], [0.02, 12.76, 25.55], [1.91, 12.7, 24.98], [4.78, 7.31, 46.34], [3.3, 1.26, 46.74], [2.06, 9.56, 45.87], [0.38, 2.96, 45.83], [0.29, 12.45, 44.49], [3.76, 6.19, 45.44], [2.69, 4.89, 45.81], [4.35, 11.15, 45.29], [1.19, 8.05, 45.36], [4.14, 1.79, 45.47], [0.1, 5.56, 44.56], [1.92, 12.17, 44.96], [2.77, 10.73, 44.89], [1.21, 4.18, 44.91], [4.89, 0.53, 44.53], [2.63, 7.23, 44.74], [3.17, 2.34, 44.13], [0.47, 8.62, 43.87], [2.85, 10.35, 43.24], [0.84, 3.55, 43.28], [0.13, 12.12, 42.55], [2.56, 5.37, 42.4], [3.3, 1.61, 42.54], [0.83, 8.24, 42.28], [0.04, 6.82, 41.87], [2.37, 0.06, 42.15], [3.98, 10.72, 41.96], [1.62, 4.06, 41.91], [2.43, 8.12, 41.83], [4.84, 1.18, 41.77], [0.84, 13.4, 41.51], [3.29, 6.63, 41.49], [2.63, 2.82, 41.46], [0.17, 9.51, 41.43], [0.63, 4.38, 40.6], [3.12, 11.16, 40.51], [0.65, 13.04, 39.87], [3.09, 6.25, 39.79], [2.63, 1.13, 38.96], [0.16, 7.81, 38.93], [0.83, 4.0, 38.9], [3.31, 10.8, 38.88], [2.47, 9.39, 38.54], [4.91, 2.51, 38.51], [1.63, 13.36, 38.46], [4.07, 6.57, 38.46], [4.91, 10.63, 38.41], [2.48, 3.76, 38.39], [3.31, 2.34, 38.04], [0.83, 9.14, 38.03], [0.17, 5.33, 38.0], [2.64, 12.02, 37.96], [3.09, 6.89, 37.13], [0.65, 0.1, 37.05], [3.12, 1.98, 36.41], [0.63, 8.76, 36.33], [0.17, 3.64, 35.5], [2.63, 10.32, 35.47], [3.3, 6.51, 35.43], [0.84, 13.31, 35.42], [4.94, 11.9, 35.07], [2.45, 5.02, 35.04], [4.09, 2.3, 35.0], [1.6, 9.08, 35.0], [2.45, 13.14, 34.95], [4.94, 6.27, 34.92], [0.84, 4.85, 34.58], [3.29, 11.65, 34.56], [2.63, 7.84, 34.53], [0.17, 0.96, 34.5], [0.63, 9.4, 33.67], [3.12, 2.61, 33.59], [0.65, 4.49, 32.94], [3.09, 11.27, 32.86], [2.54, 6.04, 31.64], [0.26, 12.76, 32.18], [0.82, 8.93, 32.0], [3.29, 2.21, 31.97], [2.51, 0.75, 31.73], [4.87, 7.46, 31.58], [1.46, 4.7, 31.4], [4.17, 11.56, 31.62], [4.88, 1.99, 31.46], [2.49, 8.76, 31.58], [3.29, 7.4, 31.03], [0.87, 0.5, 31.21], [0.13, 10.24, 31.1], [2.56, 3.39, 31.04], [3.39, 12.03, 30.22], [0.22, 4.83, 30.11], [3.23, 7.4, 29.36], [0.86, 13.47, 29.57], [0.73, 8.81, 28.42], [2.41, 1.88, 28.52], [3.8, 11.67, 28.55], [0.39, 4.7, 28.44], [4.48, 3.47, 27.61], [2.9, 10.21, 28.2], [4.28, 7.81, 28.04], [1.67, 0.41, 28.18], [2.03, 4.55, 28.14], [0.39, 11.39, 27.64], [1.43, 9.98, 27.41], [2.69, 3.14, 27.33], [2.94, 12.96, 27.72], [4.84, 6.12, 27.66], [0.5, 0.64, 27.02], [3.87, 8.23, 26.44]], "largest_force_eV_per_A": 0.059}, "notes_on_the_results": {"warnings": ["Alone, the slab of AlAsO₄ has states deep in its gap, as a face that isn't fully reconstructed does. Its bare levels, the dipole and the work may therefore be far from a real surface's, and so may the line-up where the crystals hardly bond.", "Alone, the slab of AlAsO₄ has rearranged, moving an atom of O by 1.6 Å. Its bare levels are that slab's, and the work is measured against it."]}, "run_times": ["structure search with the learned potential PET-MAD and D3 (220 atoms): 822 s on 16 vCPUs (AMD EPYC).", "r²SCAN+rVV10 potentials and edges of a bulk crystal in our DFT code, 2 runs (8 to 18 atoms): 4 to 13 s each on 16 vCPUs (AMD EPYC, Intel Xeon).", "HSE06 band edges of a bulk crystal in our DFT code, 2 runs (8 to 18 atoms): 5 to 14 s each on 16 vCPUs (AMD EPYC).", "r²SCAN+rVV10 relaxation of a slab in our DFT code, 3 runs (108 to 220 atoms): 68 to 1,162 s each on 16 vCPUs (AMD EPYC).", "r²SCAN+rVV10 single point of a slab in our DFT code, 3 runs (108 to 220 atoms): 42 to 206 s each on 16 vCPUs (AMD EPYC, Intel Xeon)."]}